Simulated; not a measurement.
{"series": "Adsorption of NHx on fluorinated anatase TiO₂(101), with 5.2 terminal F and 5.2 bridging F per nm²", "what_changes": "the number of H", "about": "These values are gathered from the members' own records, and the series may have further members that aren't given here. A pair of members is compared in the methods that have both. The methods disagree on it if two put it in opposite orders, each by more than any stated margin, and it's otherwise too close to tell if one is within that margin. Signs are counted likewise. A percentage is null where the mean size is within the margin. Agreement between methods doesn't show that they're right.", "quantities": [{"quantity": "adsorption energy, in eV", "methods_and_checks": ["Plane-wave PAW DFT, with one adsorbate in a periodic slab's cell. A learned potential proposed the poses, r²SCAN+rVV10 relaxed the best, and the other functionals took its lowest structure, which they relaxed again on metals and left as it was elsewhere, so another form may be lower in them. Each value is for the lowest structure found in which the adsorbate stays whole, counted from the clean slab and the free adsorbate, and is negative for binding. A member that reacted in every start, or in effect in its lowest structure, is missing. Reactions weren't searched for and no barrier was calculated, so a member with no remark on a lower product may be only metastable too. Members can also differ in their cell, as each one's coverage shows, and unlike surfaces in their slab's thickness and in how fully they're ended."], "members": [{"member": "N", "note": "0.9 per nm²; N bonded to the surface's Ti at 2.01 Å, with 1 Ti–O bond of the slab opened, reaching below the outermost atoms; its class is unchecked against measurements", "r²SCAN+rVV10": -1.03, "rev-vdW-DF2": -1.42, "RPBE-D3": -1.18, "HSE06-D3": -0.92, "ωB97M-V": -0.71}, {"member": "NH2", "note": "0.9 per nm²; N bonded to the surface's Ti at 2.22 Å; its class is unchecked against measurements", "r²SCAN+rVV10": -0.54, "rev-vdW-DF2": -0.46, "RPBE-D3": -0.38, "HSE06-D3": -0.4, "ωB97M-V": -0.46}, {"member": "NH3", "note": "0.9 per nm²; N bonded to the surface's Ti at 2.24 Å, hydrogen-bonded; its class is unchecked against measurements", "r²SCAN+rVV10": -0.77, "rev-vdW-DF2": -0.65, "RPBE-D3": -0.66, "HSE06-D3": -0.66, "ωB97M-V": -0.7}], "agreement": {"margin": 0.05, "all methods": {"on_each_member's_sign": {"agree": 3, "disagree": 0}, "on_each_pair's_order": {"agree": 2, "disagree": 0, "too_close_to_tell": 1}}, "rev-vdW-DF2 against r²SCAN+rVV10": {"on_each_member's_sign": {"agree": 3, "disagree": 0}, "on_each_pair's_order": {"agree": 3, "disagree": 0}, "mean_difference": -0.0633, "mean_absolute_difference_as_percent_of_the_mean_size": 25.2, "mean_absolute_difference_in_changes_between_members_as_percent_of_their_mean_size": 104.1}, "RPBE-D3 against r²SCAN+rVV10": {"on_each_member's_sign": {"agree": 3, "disagree": 0}, "on_each_pair's_order": {"agree": 3, "disagree": 0}, "mean_difference": 0.04, "mean_absolute_difference_as_percent_of_the_mean_size": 17.9, "mean_absolute_difference_in_changes_between_members_as_percent_of_their_mean_size": 63.3}, "HSE06-D3 against r²SCAN+rVV10": {"on_each_member's_sign": {"agree": 3, "disagree": 0}, "on_each_pair's_order": {"agree": 3, "disagree": 0}, "mean_difference": 0.12, "mean_absolute_difference_as_percent_of_the_mean_size": 15.4, "mean_absolute_difference_in_changes_between_members_as_percent_of_their_mean_size": 6.1}, "ωB97M-V against r²SCAN+rVV10": {"on_each_member's_sign": {"agree": 3, "disagree": 0}, "on_each_pair's_order": {"agree": 2, "disagree": 0, "too_close_to_tell": 1}, "mean_difference": 0.157, "mean_absolute_difference_as_percent_of_the_mean_size": 20.1, "mean_absolute_difference_in_changes_between_members_as_percent_of_their_mean_size": 51.0}}}]}